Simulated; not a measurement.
{"formula": "Ca3Co(CN)3", "space_group": "P6_3/m", "property": "orbital make-up of the electronic states", "method": {"name": "r²SCAN, with Löwdin's projections of the states", "program": "our DFT code", "known_error": "In our tests on 61 crystals, our DFT code and VASP agreed within 0.05 eV on a centre and 1 point on a share nine times in ten, but another choice of orbitals often changes a share by 10 to 60% of itself, and typically moves a centre by 0.1 eV, or by 0.3 for an early metal's d and 0.7 for a metal's p."}, "notes": ["Our DFT code projects the states on free atoms' orbitals, made orthogonal by Löwdin's method, and our own script averages over energy, so counts and shares are approximate.", "A shell's centre is the mean energy of the middle 80% of its filled states, over all its element's atoms, and its marks are the means around their 10% and 90% points. Its count includes its share of the bonds, so a formally empty shell has one too.", "What a shell has below the lowest energy that is counted, as in the 2s bands of N, O and F, is left out, so its count can be short.", "Energies are from the valence-band top, and states are counted down to −12 eV. A shell may have gaps between its marks, so its centre is a mean and needn't be a level. Weight in a distant band can pull a mark far out, and the centre too.", "The shares of the highest filled and the lowest empty state are means over any states that are degenerate with them. Those within 0.3 eV can differ, since a flatter band nearby can outweigh that state.", "The rest of the states lies in shells that aren't named, such as most elements' outer s, or in no orbital, as between the atoms. Most metals' empty p shells aren't projected on, so their neighbours' counts and shares take in part of that weight.", "The empty d shell of Ca is projected on for the shares, and not for the counts.", "The d shell of Ca is wide enough to take in part of the neighbours' states, so its weight in the filled states can be too high.", "The remaining notes are on the crystal's structure and ground state.", "The gap in r²SCAN is typically 20 to 30% too narrow, by our tests."], "structure": {"cell": {"a": 8.342, "c": 5.039}, "sites": [["Ca", "6h", 0.3622, 0.0591, 0.25], ["Co", "2c", "1/3", "2/3", 0.25], ["C", "6h", 0.1417, 0.6953, 0.25], ["N", "6h", 0.0161, 0.7328, 0.25]], "relaxed_in": "r²SCAN", "starting_structure": "a guess, made by putting other elements into another crystal's structure, and relaxing or resizing it with learned potentials"}, "values": {"filled_shells": {"Co 3d": {"electrons_per_atom": 7.9, "centre_eV": -1.99, "lower_mark_eV": -6.2, "upper_mark_eV": -1.1}, "C 2p": {"electrons_per_atom": 2.9, "centre_eV": -5.53, "lower_mark_eV": -8.0, "upper_mark_eV": -1.9}, "N 2p": {"electrons_per_atom": 4.1, "centre_eV": -5.11, "lower_mark_eV": -7.5, "upper_mark_eV": -1.2}}, "shares_within_0.3_eV_of_the_valence_band_top_percent": {"Ca 3d": 31, "N 2p": 29, "C 2p": 25, "Co 3d": 3, "the rest": 13}, "shares_within_0.3_eV_of_the_conduction_band_bottom_percent": {"Ca 3d": 40, "C 2p": 29, "N 2p": 19, "Co 3d": 4, "the rest": 8}, "shares_of_the_highest_filled_state_percent": {"N 2p": 30, "Ca 3d": 27, "C 2p": 26, "Co 3d": 4, "the rest": 13}, "shares_of_the_lowest_empty_state_percent": {"Ca 3d": 43, "C 2p": 30, "N 2p": 20, "the rest": 7}}, "ground_state": {"method": "r²SCAN", "program": "our DFT code", "energy_above_hull_meV_per_atom": 0, "magnetic_order": "none"}, "run_times": {"this_property": ["Our DFT code, r²SCAN single point with density of states, 2 runs (20 atoms, 80 k-points, 704-point k-mesh for the density of states): 20 to 26 s each on 16 vCPUs (AMD EPYC).", "Of these, the runs added for the analysis of the shells (methods run: r²SCAN) used 5.3 vCPU-minutes.", "Of these, the runs added for the analysis of the band edges (methods run: r²SCAN) used 6.9 vCPU-minutes.", "A calculation may also rest on runs that weren't added for it."]}}